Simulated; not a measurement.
{"material": "I4/mmm WSi₂(001) on P6₃/mmc BaNiO₃(11-20)", "family": "metals on semiconductors and insulators", "design": {"substrate": "BaNiO3", "film": "WSi2", "fit": 1}, "method": "One abrupt interface between two stoichiometric slabs in vacuum, at 0 K, with the film strained to the substrate. Indices are on the axes of each space group's standard setting. Each crystal was relaxed beforehand in r²SCAN+rVV10 in VASP. The learned potential PET-MAD ranked its faces and endings, and with D3 chose the arrangement, and but for magnetic metals and some other magnets set the film's thinning and inner displacements and each slab's far face, which DFT holds as they are. r²SCAN+rVV10 in our DFT code (PAW, 480 eV, dipole correction) relaxed up to 6 Å on each side of the interface, and the same atoms of each slab alone, for up to three pairs of endings. The values are those of the pair with the highest work of separation less the cost of its two cuts, which is the potential's less what the bare slabs gain in DFT. Band edges are those of the unstrained bulk crystals in HSE06, plus any spin–orbit shift from r²SCAN in VASP, lined up by the atoms' potentials in each slab's middle, and followed to the interface along any field there.", "check_against_measurements": {"summary": "The barriers were compared with published measurements on 249 pairs, whatever face was measured and with a pair's two barriers related by its measured gap, and were 0.45 eV off for electrons and 0.53 for holes (root mean square), with the largest misses on wide gaps. Their differences between two substrates under one metal beat predicting none, though for electrons only narrowly without the gaps of over 5 eV, but those between two metals on one substrate didn't: they were 0.44 eV off against 0.38, though 70% of those measured at 0.2 eV or more had the right sign. The works were compared with those of 62 pairs, mostly from liquid drops on ceramics or glass and then raised by 28% (the median by which the solid metals' calculated surface energies exceed their liquids' measured surface tensions), and were 0.76 J/m² too high on average, most of all on nitrides, SiC and diamond, and their differences were worse than predicting none (1.04 against 0.54 J/m²). The dipole is unchecked. Where two metals' barriers were calculated to differ by 0.65 eV or more, the measured difference was typically a third of that, so a ranking of metals is the calculation's, and may not hold in real contacts. The 25 electron barriers that were calculated at 0.6 eV or less, with 1.5 eV or more for holes, were 0.5 eV too low on average. About a fifth of the library was added after this comparison: most of its magnets, ordered alloys and semimetals, every crystal of over 24 atoms, and those with Pr, Nd or a noble gas. Eleven electron barriers with those metals, seven of them Cr's, were then 0.77 eV off, or 0.43 without Cr on BN, which was 2.2 eV too low. Three more were stopped unfinished.", "properties": {"electron barrier": {"bar": "missed, with an error in a change of substrate of 0.63 eV, against a bar of 0.40 and 1.31 for predicting no change", "least_change_taken_as_resolved": "0.65 eV"}, "hole barrier": {"bar": "missed, with an error in a change of substrate of 0.80 eV, against a bar of 0.40 and 1.71 for predicting no change", "least_change_taken_as_resolved": "0.8 eV"}}, "failed": {"a barrier's change between two metals on one substrate": "an error of 0.44 eV, against a bar of 0.40 and 0.38 for predicting no change", "work of separation": "an error in a change of 1.04 J/m², against a bar of 0.45 and 0.54 for predicting no change"}}, "known_limit": "Against measurements of liquid metals on crystals with a gap, this method's works of separation did worse than predicting no change. They are those of ideal, clean faces, and can be many times the measured ones, above all on diamond, SiC and nitrides.", "warnings": ["Nothing tests how far the two crystals would react in time, or whether this interface could be grown. Other faces, endings or oxygen contents can give very different values."], "caution": "Some of these results are doubtful; see the notes after them.", "substrate": {"formula": "BaNiO3", "space_group": "P6_3/mmc", "lattice_lengths_A": [5.616, 5.616, 4.764], "face": "(11-20)", "cells_in_the_ending": 1, "outer_planes_before_relaxing": "O₂, Ba₂Ni₂O₂ at 1.2 Å, O₂ at 2.5 Å, O₂ at 2.8 Å", "on_the_relaxed_bare_face": "each element's outermost atom lies at a depth of 0.0 Å for O, 1.2 Å for Ni and 1.2 Å for Ba", "hse06_gap_eV": 3.2, "r2scan_rvv10_gap_without_spin_orbit_coupling_eV": 1.62, "spin_orbit_coupling_included": true, "bare_ionisation_energy_eV": 7.12, "bare_electron_affinity_eV": 3.93}, "film": {"formula": "WSi2", "space_group": "I4/mmm", "lattice_lengths_A": [3.204, 3.204, 7.795], "face": "(001)", "cells_in_the_ending": 1, "outer_planes_before_relaxing": "Si, W at 1.3 Å, Si at 2.6 Å", "on_the_relaxed_bare_face": "each element's outermost atom lies at a depth of 0.0 Å for Si and 1.2 Å for W", "note": "The lattice lengths are the unstrained crystal's, and the bare levels the strained film's.", "bare_work_function_eV": 4.58}, "fit": "9 cells of WSi₂(001) on 2 of BaNiO₃(11-20), with [010] along [0001], in 92.7 Å² and 241 atoms; the film is strained by +1.2% and −0.9% in the plane and +0.1% along its normal", "values": {"electron_barrier_eV": 0.37, "hole_barrier_eV": 2.83, "work_of_separation_J_per_m2": 3.14, "shortest_distance_across_A": 1.6, "interface_dipole_eV": 0.29}, "standard_errors": {"electron_barrier_eV": 0.2, "hole_barrier_eV": 0.2, "interface_dipole_eV": 0.2}, "definitions": {"electron_barrier_eV": "The substrate's conduction edge less the Fermi level.", "hole_barrier_eV": "The Fermi level less the substrate's valence edge.", "work_of_separation_J_per_m2": "The energy to part the interface into two relaxed slabs, with the film still strained.", "shortest_distance_across_A": "The shortest distance between an atom of the substrate and one of the film.", "interface_dipole_eV": "How far joining raises the film's levels against the substrate's, from where a common vacuum level puts them.", "standard_errors": "Rough allowances for tied endings, a field in a slab, charge in r²SCAN's bands or a semimetal's gap on the k-mesh. They aren't statistical, and leave out the method's own error."}, "search": ["the learned potential PET-MAD, with D3's dispersion, relaxed 32 placings, and has a work of separation of 3.17 J/m² for this one", "BaNiO₃ ends, before relaxing and in one cell of its face, in O₂, Ba₂Ni₂O₂ at 1.2 Å, O₂ at 2.5 Å, O₂ at 2.8 Å", "WSi₂ ends, before relaxing and in one cell of its face, in Si, W at 1.3 Å, Si at 2.6 Å"], "other_endings": [], "bonding": "shortest distance across 1.60 Å (Si–O, the film's atom first); contacts within 1.17 times their covalent radii and 0.7 Å of both atoms' shortest: Si–O 8.6 per nm² at 1.60–1.87 Å, W–O 2.2 per nm² at 2.22–2.25 Å, Si–Ba 5.4 per nm² at 3.49–3.77 Å, W–Ba 1.1 per nm² at 4.32 Å", "structure": {"cell_A": [[9.527, 0.0, 0.0], [0.0, 9.726, 0.0], [0.0, 0.0, 48.0]], "symbols": "O O Ba Ba Ni Ni O O O O O O Ba Ba Ni Ni O O O O O O Ba Ba Ni Ni O O O O O O Ba Ba Ni Ni O O O O O O Ba Ba Ni Ni O O O O O O Ba Ba Ni Ni O O O O O O Ba Ba Ni Ni O O O O O O Ba Ba Ni Ni O O O O O O Ba Ba Ni Ni O O O O O O Ba Ba Ni Ni O O O O O O Ba Ba Ni Ni O O O O O O Ba Ba Ni Ni O O O O O O Ba Ba Ni Ni O O O O O O Ba Ba Ni Ni O O O O O O Ba Ba Ni Ni O O O O O O Ba Ba Ni Ni O O O O Si W Si Si W Si Si W Si Si W Si Si W Si Si W Si Si W Si Si W Si Si W Si Si W Si Si W Si Si W Si Si W Si Si W Si Si W Si Si W Si Si W Si Si W Si Si W Si Si W Si Si W Si Si W Si Si W Si Si W Si Si W Si Si W Si Si W Si", "substrate_atoms": 160, "positions_from_the_learned_potential_A": [[1.18, 9.01, 6.94], [3.56, 0.71, 6.94], [1.19, 6.75, 8.18], [3.56, 2.98, 8.18], [2.37, 0.0, 8.11], [9.51, 0.0, 8.11], [3.56, 8.26, 8.15], [1.18, 1.46, 8.15], [3.56, 0.74, 9.41], [1.18, 8.98, 9.41], [1.19, 4.15, 9.51], [3.57, 5.58, 9.51], [1.18, 1.58, 10.93], [3.57, 8.14, 10.93], [2.38, 4.86, 10.79], [0.0, 4.86, 10.79], [3.57, 3.42, 10.81], [1.19, 6.31, 10.81], [3.57, 5.57, 12.04], [1.19, 4.16, 12.04], [1.19, 9.01, 12.47], [3.57, 0.72, 12.47], [1.19, 6.48, 13.72], [3.57, 3.24, 13.72], [2.38, 0.0, 13.72], [0.0, 0.0, 13.72], [3.57, 8.28, 13.72], [1.19, 1.44, 13.72], [3.57, 0.72, 14.96], [1.19, 9.01, 14.96], [1.19, 4.14, 15.27], [3.57, 5.58, 15.27], [1.19, 1.62, 16.52], [3.57, 8.11, 16.52], [2.38, 4.86, 16.52], [0.0, 4.86, 16.52], [3.57, 3.42, 16.52], [1.19, 6.31, 16.52], [3.57, 5.58, 17.77], [1.19, 4.14, 17.77], [1.19, 9.01, 18.08], [3.57, 0.72, 18.08], [1.19, 6.48, 19.33], [3.57, 3.24, 19.33], [2.38, 0.0, 19.33], [0.0, 0.0, 19.33], [3.57, 8.28, 19.33], [1.19, 1.44, 19.33], [3.57, 0.72, 20.58], [1.19, 9.01, 20.58], [1.19, 4.14, 20.89], [3.57, 5.58, 20.89], [1.19, 1.62, 22.14], [3.57, 8.11, 22.14], [2.38, 4.86, 22.14], [0.0, 4.86, 22.14], [3.57, 3.42, 22.14], [1.19, 6.31, 22.14], [3.57, 5.58, 23.39], [1.19, 4.14, 23.39], [1.18, 9.01, 23.79], [3.55, 0.69, 23.81], [1.26, 6.48, 24.81], [3.61, 3.2, 24.85], [2.37, 9.71, 25.06], [9.51, 0.0, 25.01], [3.56, 8.25, 25.06], [1.18, 1.44, 25.03], [3.55, 0.72, 26.36], [1.18, 8.96, 26.31], [1.75, 3.96, 26.73], [4.04, 5.16, 26.81], [0.91, 1.6, 27.69], [3.56, 8.01, 27.75], [3.14, 4.02, 27.9], [1.23, 5.3, 27.76], [4.71, 3.61, 28.94], [1.62, 6.62, 29.06], [4.98, 6.37, 29.15], [2.07, 3.22, 29.18], [5.94, 9.01, 6.94], [8.32, 0.71, 6.94], [5.96, 6.75, 8.18], [8.32, 2.98, 8.18], [7.13, 0.0, 8.11], [4.75, 0.0, 8.11], [8.32, 8.26, 8.15], [5.94, 1.46, 8.15], [8.32, 0.74, 9.41], [5.94, 8.98, 9.41], [5.96, 4.15, 9.51], [8.34, 5.58, 9.51], [5.95, 1.58, 10.93], [8.34, 8.14, 10.93], [7.15, 4.86, 10.79], [4.76, 4.86, 10.79], [8.34, 3.42, 10.81], [5.96, 6.31, 10.81], [8.34, 5.57, 12.04], [5.96, 4.16, 12.04], [5.95, 9.01, 12.47], [8.34, 0.72, 12.47], [5.95, 6.48, 13.72], [8.34, 3.24, 13.72], [7.15, 0.0, 13.72], [4.76, 0.0, 13.72], [8.34, 8.28, 13.72], [5.95, 1.44, 13.72], [8.34, 0.72, 14.96], [5.95, 9.01, 14.96], [5.95, 4.14, 15.27], [8.34, 5.58, 15.27], [5.95, 1.62, 16.52], [8.34, 8.11, 16.52], [7.15, 4.86, 16.52], [4.76, 4.86, 16.52], [8.34, 3.42, 16.52], [5.95, 6.31, 16.52], [8.34, 5.58, 17.77], [5.95, 4.14, 17.77], [5.95, 9.01, 18.08], [8.34, 0.72, 18.08], [5.95, 6.48, 19.33], [8.34, 3.24, 19.33], [7.15, 0.0, 19.33], [4.76, 0.0, 19.33], [8.34, 8.28, 19.33], [5.95, 1.44, 19.33], [8.34, 0.72, 20.58], [5.95, 9.01, 20.58], [5.95, 4.14, 20.89], [8.34, 5.58, 20.89], [5.95, 1.62, 22.14], [8.34, 8.11, 22.14], [7.15, 4.86, 22.14], [4.76, 4.86, 22.14], [8.34, 3.42, 22.14], [5.95, 6.31, 22.14], [8.34, 5.58, 23.39], [5.95, 4.14, 23.39], [5.93, 9.03, 23.8], [8.32, 0.74, 23.79], [5.85, 6.51, 24.84], [8.37, 3.3, 24.87], [7.12, 0.01, 25.04], [4.74, 0.0, 25.07], [8.31, 8.29, 24.99], [5.92, 1.46, 25.08], [8.31, 0.76, 26.32], [5.95, 9.0, 26.33], [6.65, 3.92, 26.9], [9.27, 5.54, 26.84], [6.16, 1.57, 27.79], [8.53, 8.04, 27.62], [7.8, 4.94, 27.94], [5.58, 5.06, 27.93], [8.47, 3.33, 28.88], [6.74, 6.24, 27.25], [8.3, 6.16, 29.26], [6.57, 3.19, 30.66], [5.0, 6.48, 41.06], [3.41, 8.1, 39.79], [5.0, 6.48, 38.54], [3.41, 8.1, 37.24], [4.99, 6.48, 35.95], [3.4, 8.1, 34.63], [5.01, 6.49, 33.35], [3.41, 8.09, 32.06], [5.03, 6.4, 30.76], [8.18, 6.48, 41.06], [6.59, 8.1, 39.79], [8.17, 6.48, 38.54], [6.58, 8.1, 37.24], [8.17, 6.48, 35.95], [6.58, 8.1, 34.64], [8.17, 6.47, 33.36], [6.59, 8.09, 32.08], [8.16, 6.36, 30.83], [1.83, 6.48, 41.06], [0.23, 8.1, 39.79], [1.82, 6.48, 38.54], [0.23, 8.1, 37.24], [1.82, 6.48, 35.95], [0.23, 8.11, 34.63], [1.81, 6.5, 33.33], [0.21, 8.1, 32.08], [1.73, 6.48, 30.68], [5.0, 3.23, 41.06], [3.41, 4.86, 39.79], [5.0, 3.23, 38.54], [3.41, 4.86, 37.24], [4.99, 3.24, 35.95], [3.41, 4.86, 34.65], [4.97, 3.23, 33.34], [3.4, 4.89, 32.13], [4.74, 3.41, 30.59], [8.18, 3.23, 41.06], [6.59, 4.86, 39.79], [8.17, 3.23, 38.54], [6.58, 4.86, 37.24], [8.17, 3.24, 35.95], [6.58, 4.86, 34.66], [8.2, 3.21, 33.32], [6.58, 4.85, 32.17], [8.45, 3.3, 30.5], [1.83, 3.23, 41.06], [0.23, 4.86, 39.79], [1.82, 3.23, 38.54], [0.23, 4.86, 37.24], [1.82, 3.24, 35.95], [0.23, 4.85, 34.65], [1.83, 3.22, 33.34], [0.24, 4.83, 32.12], [1.87, 3.32, 30.78], [5.0, 9.72, 41.06], [3.41, 1.61, 39.79], [5.0, 9.72, 38.54], [3.41, 1.61, 37.24], [4.99, 9.72, 35.95], [3.41, 1.61, 34.63], [5.0, 9.72, 33.31], [3.44, 1.63, 32.05], [5.0, 9.7, 30.73], [8.18, 9.72, 41.06], [6.59, 1.61, 39.79], [8.17, 9.72, 38.54], [6.58, 1.61, 37.24], [8.17, 9.72, 35.95], [6.58, 1.6, 34.65], [8.17, 0.0, 33.31], [6.58, 1.58, 32.13], [8.16, 0.03, 30.69], [1.83, 9.72, 41.06], [0.23, 1.61, 39.79], [1.82, 9.72, 38.54], [0.23, 1.61, 37.24], [1.82, 9.72, 35.95], [0.23, 1.61, 34.63], [1.82, 9.72, 33.29], [0.24, 1.63, 32.02], [1.84, 9.7, 30.71]], "relaxed_positions_A": [[1.18, 9.01, 6.94], [3.56, 0.71, 6.94], [1.19, 6.75, 8.18], [3.56, 2.98, 8.18], [2.37, 0.0, 8.11], [9.51, 0.0, 8.11], [3.56, 8.26, 8.15], [1.18, 1.46, 8.15], [3.56, 0.74, 9.41], [1.18, 8.98, 9.41], [1.19, 4.15, 9.51], [3.57, 5.58, 9.51], [1.18, 1.58, 10.93], [3.57, 8.14, 10.93], [2.38, 4.86, 10.79], [0.0, 4.86, 10.79], [3.57, 3.42, 10.81], [1.19, 6.31, 10.81], [3.57, 5.57, 12.04], [1.19, 4.16, 12.04], [1.19, 9.01, 12.47], [3.57, 0.72, 12.47], [1.19, 6.48, 13.72], [3.57, 3.24, 13.72], [2.38, 0.0, 13.72], [0.0, 0.0, 13.72], [3.57, 8.28, 13.72], [1.19, 1.44, 13.72], [3.57, 0.72, 14.96], [1.19, 9.01, 14.96], [1.19, 4.14, 15.27], [3.57, 5.58, 15.27], [1.19, 1.62, 16.52], [3.57, 8.11, 16.52], [2.38, 4.86, 16.52], [0.0, 4.86, 16.52], [3.57, 3.42, 16.52], [1.19, 6.31, 16.52], [3.57, 5.58, 17.77], [1.19, 4.14, 17.77], [1.19, 9.01, 18.08], [3.57, 0.72, 18.08], [1.19, 6.48, 19.33], [3.57, 3.24, 19.33], [2.38, 0.0, 19.33], [0.0, 0.0, 19.33], [3.57, 8.28, 19.33], [1.19, 1.44, 19.33], [3.57, 0.72, 20.58], [1.19, 9.01, 20.58], [1.19, 4.14, 20.89], [3.57, 5.58, 20.89], [1.19, 1.62, 22.14], [3.57, 8.11, 22.14], [2.38, 4.86, 22.14], [0.0, 4.86, 22.14], [3.57, 3.42, 22.14], [1.19, 6.31, 22.14], [3.57, 5.58, 23.39], [1.19, 4.14, 23.39], [1.2, 8.99, 23.71], [3.55, 0.69, 23.76], [1.27, 6.49, 24.82], [3.58, 3.19, 24.85], [2.37, 9.7, 25.01], [9.51, 0.01, 24.95], [3.57, 8.24, 25.02], [1.18, 1.43, 24.97], [3.56, 0.72, 26.3], [1.19, 8.95, 26.27], [1.75, 3.99, 26.71], [4.05, 5.14, 26.77], [0.9, 1.6, 27.65], [3.58, 7.99, 27.71], [3.15, 4.02, 27.88], [1.21, 5.32, 27.76], [4.7, 3.61, 28.91], [1.63, 6.65, 29.04], [4.93, 6.35, 29.16], [2.07, 3.2, 29.15], [5.94, 9.01, 6.94], [8.32, 0.71, 6.94], [5.96, 6.75, 8.18], [8.32, 2.98, 8.18], [7.13, 0.0, 8.11], [4.75, 0.0, 8.11], [8.32, 8.26, 8.15], [5.94, 1.46, 8.15], [8.32, 0.74, 9.41], [5.94, 8.98, 9.41], [5.96, 4.15, 9.51], [8.34, 5.58, 9.51], [5.95, 1.58, 10.93], [8.34, 8.14, 10.93], [7.15, 4.86, 10.79], [4.76, 4.86, 10.79], [8.34, 3.42, 10.81], [5.96, 6.31, 10.81], [8.34, 5.57, 12.04], [5.96, 4.16, 12.04], [5.95, 9.01, 12.47], [8.34, 0.72, 12.47], [5.95, 6.48, 13.72], [8.34, 3.24, 13.72], [7.15, 0.0, 13.72], [4.76, 0.0, 13.72], [8.34, 8.28, 13.72], [5.95, 1.44, 13.72], [8.34, 0.72, 14.96], [5.95, 9.01, 14.96], [5.95, 4.14, 15.27], [8.34, 5.58, 15.27], [5.95, 1.62, 16.52], [8.34, 8.11, 16.52], [7.15, 4.86, 16.52], [4.76, 4.86, 16.52], [8.34, 3.42, 16.52], [5.95, 6.31, 16.52], [8.34, 5.58, 17.77], [5.95, 4.14, 17.77], [5.95, 9.01, 18.08], [8.34, 0.72, 18.08], [5.95, 6.48, 19.33], [8.34, 3.24, 19.33], [7.15, 0.0, 19.33], [4.76, 0.0, 19.33], [8.34, 8.28, 19.33], [5.95, 1.44, 19.33], [8.34, 0.72, 20.58], [5.95, 9.01, 20.58], [5.95, 4.14, 20.89], [8.34, 5.58, 20.89], [5.95, 1.62, 22.14], [8.34, 8.11, 22.14], [7.15, 4.86, 22.14], [4.76, 4.86, 22.14], [8.34, 3.42, 22.14], [5.95, 6.31, 22.14], [8.34, 5.58, 23.39], [5.95, 4.14, 23.39], [5.93, 9.03, 23.75], [8.3, 0.78, 23.71], [5.86, 6.5, 24.87], [8.4, 3.31, 24.89], [7.13, 0.04, 24.97], [4.75, -0.0, 25.02], [8.31, 8.32, 24.94], [5.91, 1.46, 25.0], [8.3, 0.8, 26.26], [5.95, 9.02, 26.26], [6.66, 4.0, 26.84], [9.26, 5.57, 26.79], [6.14, 1.61, 27.7], [8.54, 8.08, 27.6], [7.79, 4.99, 27.91], [5.6, 5.08, 27.92], [8.48, 3.34, 28.81], [6.72, 6.33, 27.28], [8.33, 6.18, 29.25], [6.59, 3.27, 30.61], [5.0, 6.45, 41.04], [3.4, 8.07, 39.77], [4.99, 6.45, 38.52], [3.4, 8.07, 37.21], [4.99, 6.45, 35.93], [3.41, 8.08, 34.62], [4.98, 6.43, 33.34], [3.41, 8.06, 32.03], [4.96, 6.38, 30.77], [8.17, 6.45, 41.04], [6.58, 8.07, 39.77], [8.17, 6.45, 38.52], [6.58, 8.07, 37.21], [8.16, 6.45, 35.93], [6.58, 8.08, 34.64], [8.18, 6.42, 33.36], [6.59, 8.02, 32.05], [8.2, 6.32, 30.83], [1.82, 6.45, 41.04], [0.23, 8.07, 39.77], [1.82, 6.45, 38.52], [0.23, 8.07, 37.21], [1.81, 6.45, 35.93], [0.22, 8.09, 34.63], [1.8, 6.51, 33.31], [0.19, 8.07, 32.06], [1.72, 6.53, 30.67], [5.0, 3.21, 41.04], [3.4, 4.83, 39.77], [4.99, 3.21, 38.52], [3.4, 4.83, 37.21], [4.99, 3.21, 35.93], [3.39, 4.83, 34.64], [4.94, 3.22, 33.32], [3.35, 4.86, 32.07], [4.77, 3.38, 30.56], [8.17, 3.21, 41.04], [6.58, 4.83, 39.77], [8.17, 3.21, 38.52], [6.58, 4.83, 37.21], [8.16, 3.21, 35.93], [6.58, 4.83, 34.66], [8.21, 3.21, 33.31], [6.57, 4.85, 32.16], [8.45, 3.27, 30.43], [1.82, 3.21, 41.04], [0.23, 4.83, 39.77], [1.82, 3.21, 38.52], [0.23, 4.83, 37.21], [1.81, 3.21, 35.93], [0.24, 4.82, 34.64], [1.82, 3.16, 33.31], [0.27, 4.81, 32.07], [1.86, 3.2, 30.75], [5.0, 9.69, 41.04], [3.4, 1.59, 39.77], [4.99, 9.69, 38.52], [3.4, 1.59, 37.21], [4.99, 9.69, 35.93], [3.41, 1.57, 34.61], [5.02, 9.71, 33.27], [3.46, 1.6, 31.98], [5.2, 9.72, 30.64], [8.17, 9.69, 41.04], [6.58, 1.59, 39.77], [8.17, 9.69, 38.52], [6.58, 1.59, 37.21], [8.16, 9.69, 35.93], [6.58, 1.58, 34.65], [8.14, -0.01, 33.27], [6.58, 1.62, 32.15], [7.91, 0.06, 30.6], [1.82, 9.69, 41.04], [0.23, 1.59, 39.77], [1.82, 9.69, 38.52], [0.23, 1.59, 37.21], [1.81, 9.69, 35.93], [0.22, 1.58, 34.62], [1.81, 9.69, 33.25], [0.19, 1.6, 31.93], [1.82, 9.66, 30.72]], "largest_force_eV_per_A": 0.058}, "notes_on_the_results": {"warnings": ["Alone, the slab of BaNiO₃ has states deep in its gap, as a face that isn't fully reconstructed does. Its bare levels, the dipole and the work may therefore be far from a real surface's, and so may the line-up where the crystals hardly bond.", "The Fermi level has reached r²SCAN's own conduction band, whose carriers hold it back, so the barriers are less sure. The edges are read just behind the relaxed atoms.", "The joined cell has rearranged, moving an atom of O in BaNiO₃ by 1.9 Å, and another search could end elsewhere.", "The crystals have begun to react or mix, and the values include that. These atoms have lost at least half of their shortest bonds to their own crystal, and are bonded to the other: 6 O of BaNiO₃ (from Ni to Si)."]}, "run_times": ["structure search with the learned potential PET-MAD and D3 (241 atoms): 474 s on 16 vCPUs (Intel Xeon).", "r²SCAN+rVV10 potentials and edges of a bulk crystal in our DFT code (10 atoms): 5 s on 16 vCPUs (AMD EPYC).", "HSE06 band edges of a bulk crystal in our DFT code (10 atoms): 9 s on 16 vCPUs (AMD EPYC).", "r²SCAN+rVV10 relaxation of a slab in our DFT code, 3 runs (81 to 241 atoms): 55 to 2,657 s each on 16 vCPUs (AMD EPYC, Intel Xeon).", "r²SCAN+rVV10 single point of a slab in our DFT code (241 atoms): 682 s on 60 vCPUs (Intel Xeon).", "r²SCAN+rVV10 single point of a slab in our DFT code, 2 runs (81 to 160 atoms): 151 to 352 s each on 16 vCPUs (AMD EPYC, Intel Xeon)."]}